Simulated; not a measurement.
{"formula": "Y3Cu2In9", "space_group": "Immm", "property": "orbital make-up of the electronic states", "method": {"name": "r²SCAN, with Löwdin's projections of the states", "program": "our DFT code", "known_error": "In our tests on 61 crystals, our DFT code and VASP agreed within 0.05 eV on a centre and 1 point on a share nine times in ten, but another choice of orbitals often changes a share by 10 to 60% of itself, and typically moves a centre by 0.1 eV, or by 0.3 for an early metal's d and 0.7 for a metal's p."}, "notes": ["Our DFT code projects the states on free atoms' orbitals, made orthogonal by Löwdin's method, and our own script averages over energy, so counts and shares are approximate.", "A shell's centre is the mean energy of the middle 80% of its filled states, over all its element's atoms, and its marks are the means around their 10% and 90% points. Its count includes its share of the bonds, so a formally empty shell has one too.", "Energies are from the Fermi level, and states are counted down to −12 eV, or −17 for Y 4d, In 5s and In 5p. A shell may have gaps between its marks, so its centre is a mean and needn't be a level. Weight in a distant band can pull a mark far out, and the centre too.", "Densities of states are of both spins, and are converged to about 5%, except beside narrow peaks and in dips. Those at the Fermi level are averaged over about 0.1 eV, so beside a steep edge they take in its tail.", "The rest of the states lies in shells that aren't named, such as most elements' outer s, or in no orbital, as between the atoms. Most metals' empty p shells aren't projected on, so their neighbours' counts and shares take in part of that weight.", "The d shell of Y is wide enough to take in part of the neighbours' states, so its weight in the filled states and at the Fermi level can be too high.", "These states are calculated without spin–orbit coupling, which would split In 5p."], "values": {"filled_shells": {"Y 4d": {"electrons_per_atom": 2.2, "centre_eV": -2.03, "lower_mark_eV": -6.2, "upper_mark_eV": -0.3}, "Cu 3d": {"electrons_per_atom": 9.7, "centre_eV": -3.3, "lower_mark_eV": -3.9, "upper_mark_eV": -2.6}, "In 5s": {"electrons_per_atom": 1.1, "centre_eV": -6.18, "lower_mark_eV": -9.1, "upper_mark_eV": -2.0}, "In 5p": {"electrons_per_atom": 2.2, "centre_eV": -3.33, "lower_mark_eV": -7.5, "upper_mark_eV": -0.9}}, "states_at_the_fermi_level_per_eV_per_atom": 0.37, "mean_states_per_eV_per_atom_in_ranges_from_the_fermi_level": {"−1.5 to 0 eV": 0.41, "−0.3 to 0 eV": 0.36, "0 to 0.3 eV": 0.29, "0 to 1.5 eV": 0.4}, "shares_at_the_fermi_level_percent": {"Y 4d": 47, "In 5p": 33, "In 5s": 11, "Cu 3d": 4, "the rest": 6}, "states_at_the_fermi_level_per_eV_per_atom_of_its_element": {"Y 4d": 0.81, "Cu 3d": 0.098, "In 5s": 0.062, "In 5p": 0.19}}, "structure": {"cell": {"a": 4.463, "b": 11.254, "c": 12.866}, "sites": [["Y", "2a", 0, 0, 0], ["Y", "4i", 0, 0, 0.3171], ["Cu", "4h", 0, 0.1955, 0.5], ["In", "2d", 0.5, 0, 0.5], ["In", "8l", 0, 0.2862, 0.1314], ["In", "8l", 0, 0.3735, 0.3502]], "relaxed_in": "r²SCAN", "starting_structure": "a guess, made by putting other elements into a known structure and scaling its cell"}, "ground_state": {"method": "r²SCAN", "program": "our DFT code", "energy_above_hull_meV_per_atom": 101, "magnetic_order": "none"}, "notes_on_the_results": {"notes": ["Within 1.5 eV of the Fermi level the density of states, per eV and atom and averaged over about 0.1 eV, is highest (0.58) at the upper end of that range. Within 1.5 eV of the Fermi level it is lowest (0.27) at +0.20 eV."]}, "run_times": {"this_property": ["Our DFT code, r²SCAN single point with density of states (14 atoms, 9×9×9 k-mesh, 16×16×16 k-mesh for the density of states): 3.0 min on 16 vCPUs (Intel Xeon)."]}}